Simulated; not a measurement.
{"subject": "Diffusion of the Ni vacancy along the (101) twin boundary of NiSi (MnP type)", "series": ["Vacancies, alone or with a guest, diffusing along the (101) twin boundary of NiSi (MnP type), in which the moving element changes", "Diffusion of the Ni vacancy along grain boundaries of NiSi (MnP type), in which the boundary changes"], "method": "Plane-wave PAW r²SCAN, at a cutoff of 480 eV, with no spin–orbit coupling, zero-point energy, tunnelling or entropy. The periodic cell has 224 sites and one defect, 10.1 Å from its images. Its size is fixed, as are the atoms at its second boundary, 13.3 Å away. The perfect crystal's cell has 96 sites, and meshes that are about as dense. A learned potential proposed the defect's forms and the hops between them, some of several atoms at once, within about 4.5 Å of the boundary. An optimiser of ours then relaxed on r²SCAN's forces the forms that might be lowest, and the forms and saddles of the lowest routes, aiming at 0.03 eV/Å, on 4 k-points and with a Gaussian smearing of 0.25 eV. Those runs had no spin. Hops in which atoms pass from site to site in a ring round the cell, or that take an antisite about half its width from the rest of the defect, were left out. Each relaxed hop was traced from end to end, in steps that move no atom by more than about 1 Å, so a short one may have no points but its ends and its top. No frequencies were calculated. Each energy is a single point on 21 k-points, with a search for lower electronic states, extrapolated from a smearing of 0.15 eV. There the program solves a few k-points and interpolates to the rest, and the search's trials take a coarser mesh. The other methods are such single points on r²SCAN's deciding structures, on 21 k-points, scaled to their own volume of NiSi: PBEsol (360 eV, lengths × 0.9978) and RPBE (360 eV, lengths × 1.0162). Lengths, charges and moments are r²SCAN's. A route is a chain of hops that carries the defect on without end, at least partly along the named direction, and its migration barrier is its highest point over that defect's lowest form. Either element could hop into the vacancy, making antisites near it (up to three in the search's starts), so the defect is any such group that lacks one Ni atom, and it travels whole. Routes that need a second vacancy are left out. The clean boundary has the crystal's composition, and a strongly bound defect may mean that a real one doesn't. Each migration barrier counts from the lowest state in its own cell, so where the boundary binds the mover it can have a higher one than the crystal and still carry more.", "known_errors": "In random cases without a gap, a second search, twice as hard and on another potential, changed the easiest direction's value by 0.03 eV on average (2% of the mean value), and by over 0.1 eV in 4 of 32, and the other direction's by 0.02 eV on average (1% of the mean value), and by over 0.1 eV in 3 of 32. In tests, mostly of metals' grain boundaries, a new search in a cell of about twice the area changed the easiest direction's value by 0.15 eV on average (8% of the mean value), and by over 0.1 eV in 7 of 12, and the other direction's by 0.13 eV on average (6% of the mean value), and by over 0.1 eV in 3 of 11. One ordered boundary or interface at 0 K isn't a real one, which is more disordered and has many routes. ", "lab_check": "Too few measurements could be compared to pass or fail our migration barriers in conducting compounds. The mean error of r²SCAN was 1.56 eV for 3 loosely measured activation energies of guests in films of TiN (205% of their size, with all of ours too high). Such measurements disagree widely, and a film may have open gaps between its grains.", "clean_boundary": {"method": "r²SCAN", "crystal": "MnP type", "disorientation_deg": 85.01, "energy_J_m2": 0.573, "excess_volume_A": 0.15, "roomiest_hole_radius_A": 2.06, "roomiest_hole_radius_in_the_bulk_A": 1.93, "repeat_in_coincidence_cells": 2, "found_by": "A search of 978 trials on interatomic potentials, ranked by the learned PET-MAD, varied the grains' slide, the boundary's number of atoms and its repeat, at the crystal's composition. r²SCAN relaxed the lowest candidates, and this is the lowest of those that ended soundly, or the simplest that ties with it."}, "in_the_perfect_crystal": [{"defect": "the Ni vacancy", "searched": {"PET-MAD": {"starts": 283, "forms": 162, "paths": 48}, "r²SCAN": {"forms": 8, "paths": 2, "further_tops_looked_at": 1}}, "forms": [{"form": "A", "emptiest_Ni_site_before_it_was_emptied": {"neighbours_A": {"Si": [2.26, 2.31, 2.31, 2.36, 2.39, 2.39], "Ni": [2.64, 2.64, 2.69, 2.69]}, "next_atom_beyond_those_A": 3.34, "Voronoi_volume_A3": 11.5}, "nearest_atom_to_that_site_now_A": 2.1, "over_the_lowest_form_eV": {"r²SCAN": 0.0}}, {"form": "B", "antisites": ["Si on Ni, 2.4 Å from the empty site"], "element_of_the_empty_site": "Si", "emptiest_Si_site_before_it_was_emptied": {"neighbours_A": {"Ni": [2.26, 2.31, 2.31, 2.36, 2.39, 2.39], "Si": [2.65, 2.65]}, "next_atom_beyond_those_A": 3.16, "Voronoi_volume_A3": 12.3}, "nearest_atom_to_that_site_now_A": 2.16, "over_the_lowest_form_eV": {"r²SCAN": 1.67}}, {"form": "C", "antisites": ["Si on Ni, 2.3 Å from the empty site"], "element_of_the_empty_site": "Si", "emptiest_Si_site_before_it_was_emptied": {"neighbours_A": {"Ni": [2.26, 2.31, 2.31, 2.36, 2.39, 2.39], "Si": [2.65, 2.65]}, "next_atom_beyond_those_A": 3.16, "Voronoi_volume_A3": 12.3}, "nearest_atom_to_that_site_now_A": 2.24, "over_the_lowest_form_eV": {"r²SCAN": 1.77}}, {"form": "D", "antisites": ["Si on Ni, 4.4 Å from the empty site"], "element_of_the_empty_site": "Si", "emptiest_Si_site_before_it_was_emptied": {"neighbours_A": {"Ni": [2.26, 2.31, 2.31, 2.36, 2.39, 2.39], "Si": [2.65, 2.65]}, "next_atom_beyond_those_A": 3.16, "Voronoi_volume_A3": 12.3}, "nearest_atom_to_that_site_now_A": 2.24, "over_the_lowest_form_eV": {"r²SCAN": 2.22}}, {"form": "E", "antisites": ["Si on Ni, 3.9 Å from the empty site"], "element_of_the_empty_site": "Si", "emptiest_Si_site_before_it_was_emptied": {"neighbours_A": {"Ni": [2.26, 2.31, 2.31, 2.36, 2.39, 2.39], "Si": [2.65, 2.65]}, "next_atom_beyond_those_A": 3.16, "Voronoi_volume_A3": 12.3}, "nearest_atom_to_that_site_now_A": 2.26, "over_the_lowest_form_eV": {"r²SCAN": 2.23}}, {"form": "F", "antisites": ["Si on Ni, 3.5 Å from the empty site"], "element_of_the_empty_site": "Si", "emptiest_Si_site_before_it_was_emptied": {"neighbours_A": {"Ni": [2.26, 2.31, 2.31, 2.36, 2.39, 2.39], "Si": [2.65, 2.65]}, "next_atom_beyond_those_A": 3.16, "Voronoi_volume_A3": 12.3}, "nearest_atom_to_that_site_now_A": 2.25, "over_the_lowest_form_eV": {"r²SCAN": 2.25}}, {"form": "G", "antisites": ["Si on Ni, 4.7 Å from the empty site"], "element_of_the_empty_site": "Si", "emptiest_Si_site_before_it_was_emptied": {"neighbours_A": {"Ni": [2.26, 2.31, 2.31, 2.36, 2.39, 2.39], "Si": [2.65, 2.65]}, "next_atom_beyond_those_A": 3.16, "Voronoi_volume_A3": 12.3}, "nearest_atom_to_that_site_now_A": 2.24, "over_the_lowest_form_eV": {"r²SCAN": 2.28}}], "main_hops": [{"hop": 1, "between_forms": ["A", "A"], "atoms_that_move_A": [["Ni", 2.74]], "Ni_at_the_top": {"neighbours_A": {"Si": [2.13, 2.22, 2.25]}, "next_atom_beyond_those_A": 2.5, "Voronoi_volume_A3": 13.7, "Bader_charge_e": -0.44}, "top_over_its_two_ends_eV": {"r²SCAN": [2.12, 2.12]}, "top_over_the_lowest_form_eV": {"r²SCAN": 2.12}}], "lowest_route_in_any_direction": {"hops_in_a_repeat": 2, "repeat_A": 3.34, "highest_hop": 1, "migration_barrier_eV": {"r²SCAN": 2.12, "PBEsol": 2.02, "RPBE": 1.83}}}], "at_the_boundary": [{"defect": "the Ni vacancy", "searched": {"PET-MAD": {"starts": 792, "forms": 270, "paths": 1104}, "r²SCAN": {"forms": 17, "paths": 10, "further_tops_looked_at": 25}}, "forms": [{"form": "A", "emptiest_Ni_site_before_it_was_emptied": {"height_A": 0.34, "neighbours_A": {"Si": [2.26, 2.31, 2.32, 2.38, 2.42], "Ni": [2.54, 2.58, 2.65, 2.78, 2.82]}, "next_atom_beyond_those_A": 3.23, "Voronoi_volume_A3": 12.2}, "nearest_atom_to_that_site_now_A": 1.6, "host_atoms_well_off_their_sites": 1, "over_the_lowest_form_eV": {"r²SCAN": 0.0}}, {"form": "B", "emptiest_Ni_site_before_it_was_emptied": {"height_A": 0.34, "neighbours_A": {"Si": [2.26, 2.31, 2.32, 2.38, 2.42], "Ni": [2.54, 2.58, 2.65, 2.78, 2.82]}, "next_atom_beyond_those_A": 3.23, "Voronoi_volume_A3": 12.2}, "nearest_atom_to_that_site_now_A": 1.94, "host_atoms_well_off_their_sites": 2, "over_the_lowest_form_eV": {"r²SCAN": 0.0}}, {"form": "C", "emptiest_Ni_site_before_it_was_emptied": {"height_A": 0.34, "neighbours_A": {"Si": [2.26, 2.31, 2.32, 2.38, 2.42], "Ni": [2.54, 2.58, 2.65, 2.78, 2.82]}, "next_atom_beyond_those_A": 3.23, "Voronoi_volume_A3": 12.2}, "nearest_atom_to_that_site_now_A": 1.63, "host_atoms_well_off_their_sites": 1, "over_the_lowest_form_eV": {"r²SCAN": 0.01}}, {"form": "D", "emptiest_Ni_site_before_it_was_emptied": {"height_A": 0.34, "neighbours_A": {"Si": [2.26, 2.31, 2.32, 2.38, 2.42], "Ni": [2.54, 2.58, 2.65, 2.78, 2.82]}, "next_atom_beyond_those_A": 3.23, "Voronoi_volume_A3": 12.2}, "nearest_atom_to_that_site_now_A": 1.98, "over_the_lowest_form_eV": {"r²SCAN": 0.06}}, {"form": "E", "emptiest_Ni_site_before_it_was_emptied": {"height_A": 0.34, "neighbours_A": {"Si": [2.26, 2.31, 2.32, 2.38, 2.42], "Ni": [2.54, 2.58, 2.65, 2.78, 2.82]}, "next_atom_beyond_those_A": 3.23, "Voronoi_volume_A3": 12.2}, "nearest_atom_to_that_site_now_A": 1.98, "over_the_lowest_form_eV": {"r²SCAN": 0.06}}, {"form": "F", "emptiest_Ni_site_before_it_was_emptied": {"height_A": 0.34, "neighbours_A": {"Si": [2.26, 2.31, 2.32, 2.38, 2.42], "Ni": [2.54, 2.58, 2.65, 2.78, 2.82]}, "next_atom_beyond_those_A": 3.23, "Voronoi_volume_A3": 12.2}, "nearest_atom_to_that_site_now_A": 1.98, "over_the_lowest_form_eV": {"r²SCAN": 0.07}}, {"form": "G", "emptiest_Ni_site_before_it_was_emptied": {"height_A": 1.78, "neighbours_A": {"Si": [2.29, 2.31, 2.32, 2.32, 2.37, 2.37]}, "next_atom_beyond_those_A": 2.63, "Voronoi_volume_A3": 11.8}, "nearest_atom_to_that_site_now_A": 2.2, "over_the_lowest_form_eV": {"r²SCAN": 0.11}}, {"form": "H", "emptiest_Ni_site_before_it_was_emptied": {"height_A": 0.34, "neighbours_A": {"Si": [2.26, 2.31, 2.32, 2.38, 2.42], "Ni": [2.54, 2.58, 2.65, 2.78, 2.82]}, "next_atom_beyond_those_A": 3.23, "Voronoi_volume_A3": 12.2}, "nearest_atom_to_that_site_now_A": 1.73, "host_atoms_well_off_their_sites": 3, "over_the_lowest_form_eV": {"r²SCAN": 0.31}}, {"form": "I", "emptiest_Ni_site_before_it_was_emptied": {"height_A": 0.34, "neighbours_A": {"Si": [2.26, 2.31, 2.32, 2.38, 2.42], "Ni": [2.54, 2.58, 2.65, 2.78, 2.82]}, "next_atom_beyond_those_A": 3.23, "Voronoi_volume_A3": 12.2}, "nearest_atom_to_that_site_now_A": 1.88, "host_atoms_well_off_their_sites": 2, "over_the_lowest_form_eV": {"r²SCAN": 0.47}}, {"form": "J", "antisites": ["Si on Ni, 2.3 Å from the empty site"], "element_of_the_empty_site": "Si", "emptiest_Si_site_before_it_was_emptied": {"height_A": 1.82, "neighbours_A": {"Ni": [2.29, 2.31, 2.32, 2.32, 2.44], "Si": [2.66, 2.67, 2.71]}, "next_atom_beyond_those_A": 2.93, "Voronoi_volume_A3": 13.4}, "nearest_atom_to_that_site_now_A": 2.29, "over_the_lowest_form_eV": {"r²SCAN": 0.84}}, {"form": "K", "antisites": ["Si on Ni, 2.3 Å from the empty site"], "atoms_between_sites": ["Ni", "Si"], "element_of_the_empty_site": "Si", "emptiest_Si_site_before_it_was_emptied": {"height_A": 1.82, "neighbours_A": {"Ni": [2.29, 2.31, 2.32, 2.32, 2.44], "Si": [2.66, 2.67, 2.71]}, "next_atom_beyond_those_A": 2.93, "Voronoi_volume_A3": 13.4}, "nearest_atom_to_that_site_now_A": 2.21, "host_atoms_well_off_their_sites": 2, "over_the_lowest_form_eV": {"r²SCAN": 0.94}}], "main_hops": [{"hop": 1, "between_forms": ["E", "A"], "atoms_that_move_A": [["Ni", 1.97]], "Ni_at_the_top": {"height_A": 0.06, "neighbours_A": {"Si": [2.26, 2.3, 2.4, 2.43], "Ni": [2.54, 2.65]}, "next_atom_beyond_those_A": 2.88, "Voronoi_volume_A3": 14.8, "Bader_charge_e": -0.18}, "top_over_its_two_ends_eV": {"r²SCAN": [0.54, 0.6]}, "top_over_the_lowest_form_eV": {"r²SCAN": 0.6}}, {"hop": 2, "between_forms": ["B", "D"], "atoms_that_move_A": [["Ni", 1.96]], "Ni_at_the_top": {"height_A": 0.06, "neighbours_A": {"Si": [2.26, 2.29, 2.4, 2.42], "Ni": [2.54, 2.64]}, "next_atom_beyond_those_A": 2.9, "Voronoi_volume_A3": 14.8, "Bader_charge_e": -0.19}, "top_over_its_two_ends_eV": {"r²SCAN": [0.6, 0.54]}, "top_over_the_lowest_form_eV": {"r²SCAN": 0.6}}, {"hop": 3, "between_forms": ["F", "A"], "atoms_that_move_A": [["Ni", 1.74]], "Ni_at_the_top": {"height_A": 0.06, "neighbours_A": {"Si": [2.26, 2.3, 2.4, 2.43], "Ni": [2.54, 2.64]}, "next_atom_beyond_those_A": 2.89, "Voronoi_volume_A3": 14.8, "Bader_charge_e": -0.18}, "top_over_its_two_ends_eV": {"r²SCAN": [0.54, 0.61]}, "top_over_the_lowest_form_eV": {"r²SCAN": 0.61}}, {"hop": 4, "between_forms": ["F", "B"], "atoms_that_move_A": [["Ni", 1.96]], "Ni_at_the_top": {"height_A": 0.06, "neighbours_A": {"Si": [2.26, 2.3, 2.4, 2.42], "Ni": [2.54, 2.65]}, "next_atom_beyond_those_A": 2.89, "Voronoi_volume_A3": 14.8, "Bader_charge_e": -0.18}, "top_over_its_two_ends_eV": {"r²SCAN": [0.54, 0.61]}, "top_over_the_lowest_form_eV": {"r²SCAN": 0.61}}, {"hop": 5, "between_forms": ["D", "H"], "atoms_that_move_A": [["Si", 2.34], ["Ni", 1.25]], "Si_at_the_top": {"height_A": 1.06, "neighbours_A": {"Ni": [2.23, 2.28, 2.59], "Si": [2.48, 2.66, 2.74]}, "next_atom_beyond_those_A": 3.06, "Voronoi_volume_A3": 16.6, "Bader_charge_e": 0.37}, "top_over_its_two_ends_eV": {"r²SCAN": [1.02, 0.77]}, "top_over_the_lowest_form_eV": {"r²SCAN": 1.08}}, {"hop": 6, "between_forms": ["I", "K"], "atoms_that_move_A": [["Si", 2.26]], "Si_at_the_top": {"height_A": 0.39, "neighbours_A": {"Ni": [2.23, 2.34, 2.46], "Si": [2.41, 2.47]}, "next_atom_beyond_those_A": 2.72, "Voronoi_volume_A3": 14.8, "Bader_charge_e": 0.27}, "top_over_its_two_ends_eV": {"r²SCAN": [0.62, 0.15]}, "top_over_the_lowest_form_eV": {"r²SCAN": 1.09}}, {"hop": 7, "between_forms": ["G", "F"], "atoms_that_move_A": [["Ni", 2.96]], "Ni_at_the_top": {"height_A": 0.85, "neighbours_A": {"Si": [2.26, 2.26, 2.31, 2.46, 2.82], "Ni": [2.71, 2.77]}, "next_atom_beyond_those_A": 2.92, "Voronoi_volume_A3": 13.9, "Bader_charge_e": -0.31}, "top_over_its_two_ends_eV": {"r²SCAN": [1.01, 1.06]}, "top_over_the_lowest_form_eV": {"r²SCAN": 1.13}}, {"hop": 8, "between_forms": ["H", "K"], "atoms_that_move_A": [["Ni", 2.11], ["Si", 1.94]], "Ni_at_the_top": {"height_A": 1.13, "neighbours_A": {"Si": [2.21, 2.29, 2.29, 2.65, 2.68, 2.91], "Ni": [2.4, 2.58, 2.59]}, "next_atom_beyond_those_A": 3.31, "Voronoi_volume_A3": 13.4, "Bader_charge_e": -0.39}, "top_over_its_two_ends_eV": {"r²SCAN": [0.87, 0.24]}, "top_over_the_lowest_form_eV": {"r²SCAN": 1.19}}], "lowest_route_along_[010]": {"hops_in_a_repeat": 5, "repeat_A": {"[010]": 6.69, "[-101]": 0.0}, "highest_hop": 4, "migration_barrier_eV": {"r²SCAN": 0.61, "PBEsol": 0.6, "RPBE": 0.53}}, "lowest_route_along_[-101]": {"hops_in_a_repeat": 14, "repeat_A": {"[010]": 0.0, "[-101]": 7.56}, "highest_hop": 8, "migration_barrier_eV": {"r²SCAN": 1.19, "PBEsol": 1.04, "RPBE": 0.95}}}], "result": {"in the perfect crystal": {"migration_barrier_eV": {"r²SCAN": 2.12, "PBEsol": 2.02, "RPBE": 1.83}}, "along [010]": {"migration_barrier_eV": {"r²SCAN": 0.61, "PBEsol": 0.6, "RPBE": 0.53}}, "along [-101]": {"migration_barrier_eV": {"r²SCAN": 1.19, "PBEsol": 1.04, "RPBE": 0.95}}, "segregation_energy_eV_negative_if_bound": {"r²SCAN": -0.26, "PBEsol": 0.01, "RPBE": -0.09}, "easiest_top_over_the_lowest_state_in_the_perfect_crystal_eV": {"r²SCAN": 0.35, "PBEsol": 0.61, "RPBE": 0.43}, "easiest_direction_less_the_perfect_crystal_eV": {"r²SCAN": -1.51, "PBEsol": -1.42, "RPBE": -1.3}, "agreement": "The methods agree on the sign. In r²SCAN, PBEsol and RPBE the migration barrier is lower along the boundary. They span 0.21 eV, or 14% of the largest.", "with_the_segregation_energy_counted": {"about": "That difference plus the segregation energy is the change in the activation energy of the flux that this defect carries, while it's dilute and in equilibrium with the perfect crystal. A strongly bound one soon fills its sites, and then gains less. Another defect may carry more.", "easiest_direction_less_the_perfect_crystal_eV": {"r²SCAN": -1.76, "PBEsol": -1.41, "RPBE": -1.39}, "agreement": "The methods agree on the sign. In r²SCAN, PBEsol and RPBE that flux has a lower activation energy along the boundary. They span 0.37 eV, or 21% of the largest."}, "log10_rates": {"about": "The common logarithm of (kT/h) exp(−E/kT), per second, with that migration barrier as E. The prefactor is assumed, and entropies and correlation are left out, so it may be off by a few powers of ten. It's for a defect that is already there.", "at_100_C": {"easiest direction": {"r²SCAN": 4.7, "PBEsol": 4.8, "RPBE": 5.7, "spread": 1.0}, "perfect crystal": {"r²SCAN": -15.7, "PBEsol": -14.4, "RPBE": -11.8, "spread": 3.9}}, "at_400_C": {"easiest direction": {"r²SCAN": 8.6, "PBEsol": 8.7, "RPBE": 9.2, "spread": 0.6}, "perfect crystal": {"r²SCAN": -2.7, "PBEsol": -2.0, "RPBE": -0.6, "spread": 2.1}}}}, "structures": {"of": "the Ni vacancy, at the boundary, relaxed in r²SCAN", "cell_A": [[6.6893, 7.5588, 0.0], [-6.6893, 7.5588, 0.0], [0.0, 0.0, 26.6576]], "boundary_at_z_A": 13.33, "symbols": "Si Si Si Si Si Si Si Si Si Si Si Si Si Si Si Si Ni Ni Ni Ni Ni Ni Ni Ni Ni Ni Ni Ni Ni Ni Ni Ni Ni Ni Ni Ni Ni Ni Ni Ni Si Si Si Si Si Si Si Si Si Si Si Si Si Si Si Si Si Si Si Si Si Si Si Si Si Si Si Si Si Si Si Si Si Si Si Si Si Si Si Si Si Si Si Si Si Si Si Si Si Si Si Si Si Si Si Si Si Si Si Si Si Si Si Si Si Si Si Si Si Si Si Si Si Si Si Si Si Si Si Si Si Si Si Si Si Si Si Si Si Si Si Si Si Si Si Si Ni Ni Ni Ni Ni Ni Ni Ni Ni Ni Ni Ni Ni Ni Ni Ni Ni Ni Ni Ni Ni Ni Ni Ni Ni Ni Ni Ni Ni Ni Ni Ni Ni Ni Ni Ni Ni Ni Ni Ni Ni Ni Ni Ni Ni Ni Ni Ni Ni Ni Ni Ni Ni Ni Ni Ni Ni Ni Ni Ni Ni Ni Ni Ni Ni Ni Ni Ni Ni Ni Ni Ni Ni Ni Ni Ni Ni Ni Ni Ni Ni Ni Ni Ni Ni Ni Ni", "lowest_form_A": [[2.51, 5.13, 0.21], [5.85, 4.46, 0.3], [0.84, 1.82, 1.82], [4.18, 1.82, 1.82], [0.84, 5.6, 24.84], [4.18, 5.6, 24.84], [5.85, 0.68, 26.36], [2.51, 1.35, 26.45], [2.51, 12.69, 0.21], [5.85, 12.02, 0.3], [0.84, 9.38, 1.82], [4.18, 9.38, 1.82], [0.84, 13.16, 24.84], [4.18, 13.16, 24.84], [5.85, 8.24, 26.36], [2.51, 8.91, 26.45], [0.57, 6.38, 0.34], [4.44, 6.38, 0.34], [0.96, 4.14, 1.7], [4.05, 4.14, 1.7], [2.51, 0.21, 1.78], [5.85, 0.26, 1.91], [5.85, 4.04, 24.75], [2.51, 3.99, 24.88], [0.96, 0.36, 24.96], [4.05, 0.36, 24.96], [4.44, 2.61, 26.31], [0.57, 2.6, 26.31], [0.57, 13.94, 0.34], [4.44, 13.94, 0.34], [0.96, 11.7, 1.7], [4.05, 11.7, 1.7], [2.51, 7.77, 1.78], [5.85, 7.82, 1.91], [5.85, 11.6, 24.75], [2.51, 11.55, 24.88], [0.96, 7.92, 24.96], [4.05, 7.92, 24.96], [4.44, 10.16, 26.31], [0.57, 10.16, 26.31], [0.83, 6.31, 2.58], [4.18, 6.31, 2.58], [5.85, 4.38, 3.19], [2.51, 4.42, 3.32], [2.51, 1.32, 3.82], [5.85, 1.32, 3.88], [4.18, 5.98, 5.69], [0.83, 5.99, 5.7], [4.17, 2.9, 6.29], [0.83, 2.89, 6.28], [5.85, 0.97, 7.01], [2.51, 0.98, 7.02], [5.83, 5.42, 7.64], [2.48, 5.46, 7.68], [0.83, 2.6, 9.48], [4.15, 2.57, 9.44], [4.25, 7.05, 10.08], [0.83, 7.07, 10.1], [5.83, 5.12, 10.72], [2.47, 5.2, 11.09], [5.83, 2.11, 11.47], [2.5, 2.06, 11.51], [0.83, 7.11, 12.88], [4.25, 6.98, 12.96], [4.18, 3.07, 13.57], [0.84, 2.66, 13.51], [2.5, 5.61, 15.19], [5.84, 5.72, 15.15], [2.53, 1.2, 15.93], [5.88, 1.23, 15.88], [0.84, 3.09, 16.66], [4.19, 3.13, 16.56], [4.17, 6.22, 17.2], [0.83, 6.19, 17.21], [2.52, 1.57, 19.01], [5.86, 1.57, 19.02], [2.51, 4.67, 19.65], [5.85, 4.67, 19.63], [0.83, 6.59, 20.37], [4.18, 6.6, 20.37], [0.84, 2.13, 20.99], [4.18, 2.14, 20.97], [5.86, 5.07, 22.77], [2.51, 5.07, 22.83], [2.51, 0.61, 23.34], [5.85, 0.58, 23.47], [0.83, 2.52, 24.07], [4.18, 2.52, 24.07], [0.83, 13.87, 2.58], [4.18, 13.87, 2.58], [5.86, 11.94, 3.2], [2.51, 11.97, 3.31], [2.51, 8.88, 3.82], [5.85, 8.87, 3.88], [4.18, 13.54, 5.69], [0.84, 13.52, 5.67], [4.19, 10.45, 6.29], [0.83, 10.46, 6.28], [5.85, 8.53, 7.01], [2.51, 8.54, 7.02], [5.88, 13.01, 7.66], [2.53, 12.99, 7.66], [0.84, 10.09, 9.44], [4.21, 10.13, 9.44], [4.11, 14.61, 10.08], [0.83, 14.54, 9.96], [5.9, 12.76, 11.09], [2.53, 12.68, 10.72], [5.85, 9.61, 11.52], [2.53, 9.67, 11.47], [0.84, 14.01, 13.16], [4.11, 14.54, 12.96], [4.18, 10.63, 13.57], [0.84, 10.4, 13.48], [2.52, 13.28, 15.15], [5.85, 13.17, 15.19], [2.48, 8.79, 15.88], [5.83, 8.76, 15.93], [0.83, 10.69, 16.62], [4.17, 10.69, 16.56], [4.19, 13.78, 17.2], [0.83, 13.77, 17.19], [2.5, 9.14, 19.01], [5.84, 9.13, 19.02], [2.51, 12.24, 19.63], [5.85, 12.22, 19.66], [0.83, 14.17, 20.36], [4.19, 14.16, 20.37], [0.84, 9.7, 20.97], [4.18, 9.7, 20.97], [5.85, 12.63, 22.77], [2.5, 12.63, 22.83], [2.51, 8.17, 23.34], [5.85, 8.14, 23.47], [0.83, 10.08, 24.07], [4.18, 10.08, 24.07], [0.83, 2.88, 4.02], [4.18, 2.88, 4.02], [2.5, 6.62, 4.14], [5.85, 6.59, 4.13], [4.17, 0.68, 5.45], [0.84, 0.68, 5.45], [5.85, 4.39, 5.49], [2.5, 4.41, 5.55], [4.18, 7.03, 7.8], [0.83, 7.04, 7.82], [5.84, 3.17, 7.85], [2.49, 3.19, 7.86], [0.83, 4.87, 9.26], [4.12, 4.86, 9.21], [5.83, 1.01, 9.26], [2.48, 1.0, 9.27], [0.83, 3.65, 11.48], [4.15, 3.65, 11.41], [6.04, 7.3, 11.6], [2.58, 7.41, 11.52], [5.71, 4.99, 12.97], [5.78, 1.19, 13.64], [2.64, 1.2, 13.68], [5.92, 3.42, 15.04], [2.44, 3.37, 15.09], [4.11, 7.25, 15.16], [0.83, 7.22, 15.12], [5.84, 4.66, 17.36], [2.52, 4.63, 17.4], [4.21, 0.92, 17.46], [0.83, 0.9, 17.5], [2.5, 6.87, 18.8], [5.84, 6.87, 18.8], [0.83, 3.15, 18.89], [4.18, 3.16, 18.85], [2.51, 0.55, 21.12], [5.86, 0.56, 21.16], [0.84, 4.4, 21.22], [4.18, 4.4, 21.21], [5.85, 2.78, 22.52], [2.51, 2.81, 22.53], [0.83, 6.63, 22.64], [4.18, 6.63, 22.64], [0.83, 10.44, 4.01], [4.19, 10.44, 4.02], [2.51, 14.18, 4.13], [5.85, 14.15, 4.14], [4.18, 8.24, 5.45], [0.84, 8.25, 5.45], [5.86, 11.96, 5.51], [2.52, 11.95, 5.54], [4.18, 14.59, 7.8], [0.83, 14.58, 7.75], [5.87, 10.75, 7.86], [2.52, 10.74, 7.85], [0.84, 12.36, 9.16], [4.25, 12.42, 9.21], [5.88, 8.56, 9.27], [2.53, 8.57, 9.27], [0.83, 11.22, 11.42], [4.21, 11.21, 11.42], [5.78, 14.97, 11.52], [2.32, 14.86, 11.6], [2.66, 12.55, 12.97], [7.52, 12.54, 13.74], [5.72, 8.76, 13.68], [2.58, 8.75, 13.64], [5.92, 10.93, 15.09], [2.44, 10.97, 15.04], [4.25, 14.8, 15.16], [0.83, 14.88, 15.2], [5.84, 12.19, 17.4], [2.52, 12.22, 17.36], [4.15, 8.48, 17.46], [0.83, 8.46, 17.45], [2.52, 14.43, 18.79], [5.86, 14.43, 18.8], [0.83, 10.73, 18.86], [4.17, 10.72, 18.85], [2.5, 8.12, 21.12], [5.85, 8.11, 21.16], [0.84, 11.97, 21.2], [4.17, 11.96, 21.21], [5.85, 10.34, 22.52], [2.5, 10.37, 22.52], [0.83, 14.19, 22.63], [4.18, 14.19, 22.64]], "top_of_the_easiest_route_A": [[2.51, 5.13, 0.21], [5.85, 4.46, 0.3], [0.84, 1.82, 1.82], [4.18, 1.82, 1.82], [0.84, 5.6, 24.84], [4.18, 5.6, 24.84], [5.85, 0.68, 26.36], [2.51, 1.35, 26.45], [2.51, 12.69, 0.21], [5.85, 12.02, 0.3], [0.84, 9.38, 1.82], [4.18, 9.38, 1.82], [0.84, 13.16, 24.84], [4.18, 13.16, 24.84], [5.85, 8.24, 26.36], [2.51, 8.91, 26.45], [0.57, 6.38, 0.34], [4.44, 6.38, 0.34], [0.96, 4.14, 1.7], [4.05, 4.14, 1.7], [2.51, 0.21, 1.78], [5.85, 0.26, 1.91], [5.85, 4.04, 24.75], [2.51, 3.99, 24.88], [0.96, 0.36, 24.96], [4.05, 0.36, 24.96], [4.44, 2.61, 26.31], [0.57, 2.6, 26.31], [0.57, 13.94, 0.34], [4.44, 13.94, 0.34], [0.96, 11.7, 1.7], [4.05, 11.7, 1.7], [2.51, 7.77, 1.78], [5.85, 7.82, 1.91], [5.85, 11.6, 24.75], [2.51, 11.55, 24.88], [0.96, 7.92, 24.96], [4.05, 7.92, 24.96], [4.44, 10.16, 26.31], [0.57, 10.16, 26.31], [0.83, 6.31, 2.58], [4.18, 6.31, 2.58], [5.85, 4.38, 3.2], [2.51, 4.41, 3.31], [2.5, 1.31, 3.82], [5.85, 1.31, 3.88], [4.18, 5.98, 5.7], [0.83, 5.97, 5.68], [4.17, 2.88, 6.28], [0.83, 2.88, 6.28], [5.85, 0.96, 7.0], [2.49, 0.96, 7.02], [5.82, 5.43, 7.66], [2.52, 5.44, 7.67], [0.84, 2.54, 9.44], [4.16, 2.56, 9.45], [4.17, 7.04, 10.1], [0.75, 7.04, 10.05], [5.8, 5.11, 11.01], [2.5, 5.18, 10.99], [5.83, 2.07, 11.5], [2.49, 2.04, 11.52], [0.74, 6.96, 12.98], [4.11, 7.25, 12.91], [4.19, 2.88, 13.53], [0.85, 3.07, 13.57], [2.54, 5.63, 15.18], [5.89, 5.7, 15.25], [2.51, 1.25, 15.95], [5.89, 1.24, 15.91], [0.82, 3.15, 16.59], [4.2, 3.14, 16.64], [4.18, 6.22, 17.2], [0.85, 6.23, 17.19], [2.51, 1.6, 19.01], [5.87, 1.58, 19.03], [2.51, 4.68, 19.65], [5.86, 4.68, 19.66], [0.85, 6.61, 20.37], [4.18, 6.61, 20.38], [0.84, 2.15, 20.98], [4.19, 2.14, 20.99], [5.86, 5.07, 22.78], [2.51, 5.07, 22.83], [2.51, 0.62, 23.35], [5.86, 0.58, 23.47], [0.83, 2.52, 24.07], [4.18, 2.52, 24.07], [0.83, 13.86, 2.58], [4.18, 13.87, 2.58], [5.85, 11.94, 3.18], [2.5, 11.97, 3.31], [2.51, 8.87, 3.82], [5.85, 8.87, 3.88], [4.18, 13.52, 5.66], [0.83, 13.53, 5.69], [4.18, 10.44, 6.28], [0.82, 10.44, 6.28], [5.85, 8.51, 7.02], [2.5, 8.52, 7.01], [5.86, 12.97, 7.62], [2.48, 12.97, 7.65], [0.8, 10.1, 9.43], [4.19, 10.06, 9.43], [4.17, 14.54, 9.96], [0.87, 14.57, 10.09], [5.86, 12.67, 10.73], [2.51, 12.66, 10.72], [5.86, 9.6, 11.48], [2.5, 9.64, 11.46], [0.94, 14.51, 13.03], [4.19, 14.15, 13.17], [4.18, 10.5, 13.51], [0.84, 10.6, 13.53], [2.5, 13.31, 15.14], [5.87, 13.3, 15.15], [2.53, 8.82, 15.89], [5.84, 8.81, 15.9], [0.85, 10.72, 16.59], [4.18, 10.71, 16.61], [4.19, 13.8, 17.2], [0.84, 13.8, 17.22], [2.51, 9.15, 19.01], [5.84, 9.15, 19.03], [2.51, 12.25, 19.64], [5.86, 12.25, 19.64], [0.83, 14.18, 20.37], [4.19, 14.18, 20.36], [0.84, 9.71, 20.98], [4.18, 9.72, 20.97], [5.85, 12.63, 22.77], [2.51, 12.64, 22.83], [2.51, 8.18, 23.35], [5.85, 8.14, 23.47], [0.84, 10.08, 24.08], [4.18, 10.08, 24.08], [0.83, 2.88, 4.02], [4.18, 2.88, 4.02], [2.51, 6.62, 4.13], [5.85, 6.58, 4.14], [4.16, 0.67, 5.44], [0.84, 0.67, 5.45], [5.84, 4.39, 5.5], [2.51, 4.39, 5.54], [4.18, 7.02, 7.82], [0.82, 7.01, 7.78], [5.83, 3.17, 7.85], [2.5, 3.17, 7.86], [0.87, 4.83, 9.2], [4.17, 4.85, 9.24], [5.82, 0.98, 9.25], [2.5, 0.96, 9.27], [0.84, 3.62, 11.41], [4.12, 3.62, 11.42], [5.91, 7.31, 11.6], [2.4, 7.38, 11.52], [4.97, 5.15, 13.26], [5.93, 1.22, 13.67], [2.45, 1.22, 13.69], [5.84, 3.42, 15.07], [2.54, 3.4, 15.1], [4.16, 7.25, 15.14], [0.91, 7.27, 15.17], [5.87, 4.66, 17.4], [2.51, 4.64, 17.4], [4.21, 0.94, 17.5], [0.81, 0.95, 17.49], [2.52, 6.88, 18.8], [5.84, 6.89, 18.81], [0.83, 3.17, 18.86], [4.19, 3.17, 18.88], [2.51, 0.56, 21.12], [5.87, 0.57, 21.16], [0.84, 4.41, 21.21], [4.18, 4.41, 21.22], [5.86, 2.78, 22.52], [2.51, 2.82, 22.53], [0.83, 6.64, 22.64], [4.18, 6.64, 22.64], [0.82, 10.44, 4.02], [4.18, 10.44, 4.01], [2.5, 14.18, 4.13], [5.85, 14.14, 4.13], [4.17, 8.23, 5.45], [0.84, 8.23, 5.44], [5.86, 11.94, 5.49], [2.5, 11.94, 5.54], [4.17, 14.56, 7.74], [0.82, 14.56, 7.81], [5.86, 10.72, 7.84], [2.5, 10.72, 7.85], [0.77, 12.39, 9.21], [4.19, 12.34, 9.15], [5.87, 8.52, 9.28], [2.48, 8.54, 9.26], [0.85, 11.19, 11.39], [4.19, 11.18, 11.41], [5.69, 14.87, 11.58], [2.66, 14.85, 11.59], [2.46, 12.54, 12.97], [5.93, 12.55, 12.97], [5.9, 8.77, 13.65], [2.44, 8.77, 13.64], [5.82, 11.0, 15.05], [2.53, 11.0, 15.04], [4.19, 14.91, 15.24], [0.82, 14.87, 15.21], [5.86, 12.23, 17.37], [2.51, 12.24, 17.37], [4.18, 8.5, 17.46], [0.86, 8.5, 17.46], [2.51, 14.45, 18.8], [5.88, 14.44, 18.8], [0.84, 10.74, 18.86], [4.18, 10.74, 18.87], [2.52, 8.13, 21.12], [5.85, 8.13, 21.16], [0.85, 11.98, 21.21], [4.18, 11.98, 21.2], [5.85, 10.34, 22.52], [2.51, 10.38, 22.53], [0.83, 14.2, 22.64], [4.19, 14.2, 22.63]]}, "run_times": ["search for forms and paths on the learned potential PET-MAD (223 atoms): 22,115 s on 16 vCPUs (AMD EPYC).", "r²SCAN relaxations of forms, paths and saddles in the DFT code, 32 runs (223 atoms): 207 to 4,989 s each on 16 vCPUs (AMD EPYC, Intel Xeon).", "search for forms and paths on the learned potential PET-MAD, 11 runs (95 to 223 atoms): 4 to 3,961 s each on 8 vCPUs (AMD EPYC, Intel Xeon).", "r²SCAN single point, with a search for lower electronic states, in the DFT code, 19 runs (223 atoms): 53 to 61 s each on one H100.", "PBEsol stresses of the perfect crystal, for its lattice, in the DFT code (8 atoms): 54 s on 16 vCPUs (AMD EPYC).", "PBEsol single point, with a search for lower electronic states, in the DFT code, 6 runs (223 atoms): 27 to 30 s each on one H100.", "RPBE stresses of the perfect crystal, for its lattice, in the DFT code (8 atoms): 49 s on 16 vCPUs (AMD EPYC).", "RPBE single point, with a search for lower electronic states, in the DFT code, 6 runs (223 atoms): 28 to 36 s each on one H100.", "r²SCAN single point, with a search for lower electronic states, in the DFT code (224 atoms): 55 s on one H200.", "PBEsol single point, with a search for lower electronic states, in the DFT code (224 atoms): 27 s on one H200.", "RPBE single point, with a search for lower electronic states, in the DFT code (224 atoms): 39 s on one H200.", "r²SCAN relaxations of forms, paths and saddles in the DFT code, 7 runs (95 atoms): 198 to 524 s each on 8 vCPUs (AMD EPYC).", "r²SCAN single point, with a search for lower electronic states, in the DFT code, 9 runs (95 to 96 atoms): 413 to 581 s each on 8 vCPUs (AMD EPYC).", "PBEsol single point, with a search for lower electronic states, in the DFT code, 3 runs (95 to 96 atoms): 172 to 261 s each on 8 vCPUs (AMD EPYC).", "RPBE single point, with a search for lower electronic states, in the DFT code, 3 runs (95 to 96 atoms): 156 to 266 s each on 8 vCPUs (AMD EPYC)."]}